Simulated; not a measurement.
{"material": "amorphous Mg₃₈Si₃₄Al₁₄La₁₄ oxide", "family": "silicate, aluminate and oxynitride glasses", "design": {"Al": 14, "Mg": 38, "Sr": 0, "La": 14, "Y": 0, "Sc": 0, "Ta": 0, "Ti": 0, "nitrogen": 0}, "nominal_atomic_percent": {"Mg": 15.32, "Si": 13.71, "Al": 5.64, "La": 5.64, "O": 59.68}, "method": "One small cell of this glass, which a learned potential quenched from the melt. r²SCAN in the DFT code relaxed the atoms without spin, in a cell whose volume the potential had set, and HSE06 was run on the result. A gap lies between a cell's highest filled and lowest empty levels at Γ, so tail and defect states count. The formation energy is from the elements' crystals and O₂ and N₂ molecules, with no correction. The quench is many orders of magnitude faster than any real melt's, and the glass has no hydrogen or pores, so a deposited film may be denser or lighter. This composition may crystallise or unmix when it is really melted.", "check_against_measurements": "None of these values has been checked against measurements.", "atoms_in_the_cell": {"Al": 4, "La": 4, "Mg": 13, "O": 47, "Si": 11}, "shows_crystalline_order": false, "formation_energy_ev_per_atom": -3.072, "r2scan_gap_ev": 4.404, "hse06_gap_ev": 5.45, "relaxation": {"converged": true, "steps": 6, "energy_change_ev": -0.089, "largest_force_left_ev_per_angstrom": 0.056}, "structure_from_the_learned_potential": {"cubic_cell_side_angstrom": 10.051, "positions_angstrom": {"Al": [[4.007, 4.011, 3.838], [0.741, 9.964, 0.17], [2.93, 6.94, 3.682], [7.654, 0.49, 9.326]], "La": [[8.916, 0.849, 2.808], [5.424, 2.364, 1.097], [4.476, 8.7, 9.865], [7.758, 8.72, 5.865]], "Mg": [[0.983, 8.758, 5.281], [0.62, 6.974, 1.369], [2.998, 6.58, 6.954], [5.681, 9.648, 3.089], [7.686, 6.121, 9.63], [9.713, 0.769, 6.917], [7.329, 3.33, 7.743], [0.7, 3.959, 2.469], [6.255, 2.022, 4.616], [4.068, 9.225, 5.484], [7.375, 4.379, 3.077], [9.86, 5.171, 7.702], [1.973, 1.81, 4.996]], "O": [[6.614, 6.272, 3.09], [5.543, 3.443, 3.359], [8.891, 4.424, 9.178], [7.59, 2.288, 9.448], [9.507, 0.111, 4.98], [1.406, 5.202, 0.956], [3.89, 9.948, 1.927], [0.403, 8.898, 7.239], [3.543, 6.358, 1.965], [6.36, 7.404, 0.653], [2.084, 0.589, 9.319], [1.566, 5.716, 3.939], [3.488, 3.055, 5.283], [5.855, 2.939, 6.46], [4.657, 8.001, 3.724], [1.605, 1.217, 6.772], [3.663, 9.574, 7.466], [0.504, 2.793, 4.264], [9.074, 0.18, 0.277], [9.738, 4.85, 5.735], [8.712, 6.806, 1.315], [6.006, 0.275, 9.9], [3.024, 3.755, 2.36], [7.225, 4.053, 1.162], [9.254, 5.09, 3.294], [3.987, 4.548, 0.014], [7.974, 0.09, 7.671], [4.259, 5.656, 4.411], [1.293, 6.426, 7.855], [1.875, 8.154, 2.726], [9.652, 7.355, 4.859], [3.93, 4.635, 7.351], [0.834, 8.2, 9.804], [7.456, 8.704, 2.856], [5.81, 0.106, 5.027], [6.209, 6.988, 5.669], [4.223, 6.777, 8.555], [9.547, 2.824, 1.335], [3.737, 2.138, 7.889], [2.546, 0.143, 4.217], [2.705, 7.689, 5.384], [8.89, 6.971, 8.246], [9.087, 2.715, 6.758], [7.991, 2.972, 4.398], [6.646, 1.247, 2.579], [1.225, 0.369, 1.831], [6.26, 4.922, 8.65]], "Si": [[8.447, 3.396, 0.306], [4.697, 5.247, 8.718], [2.983, 5.037, 1.266], [9.331, 3.278, 5.247], [0.021, 5.877, 4.434], [0.32, 7.681, 8.292], [5.519, 6.718, 4.262], [2.74, 0.808, 7.848], [2.444, 9.702, 2.655], [4.292, 3.142, 6.737], [7.34, 7.358, 1.966]]}}, "structure_relaxed_by_dft": {"cubic_cell_side_angstrom": 10.051, "positions_angstrom": {"Al": [[4.026, 4.018, 3.833], [0.754, 9.956, 0.153], [2.933, 6.954, 3.66], [7.648, 0.477, 9.331]], "La": [[8.928, 0.819, 2.797], [5.444, 2.342, 1.105], [4.452, 8.659, 9.916], [7.774, 8.706, 5.901]], "Mg": [[0.985, 8.772, 5.314], [0.617, 6.973, 1.37], [3.003, 6.613, 6.95], [5.685, 9.652, 3.093], [7.67, 6.089, 9.657], [9.704, 0.783, 6.916], [7.333, 3.302, 7.779], [0.691, 3.982, 2.479], [6.279, 2.02, 4.644], [4.102, 9.199, 5.488], [7.385, 4.394, 3.092], [9.859, 5.164, 7.715], [1.973, 1.811, 4.998]], "O": [[6.634, 6.283, 3.108], [5.557, 3.439, 3.37], [8.867, 4.392, 9.171], [7.552, 2.274, 9.525], [9.489, 0.115, 4.981], [1.396, 5.192, 0.969], [3.895, 9.974, 1.93], [0.368, 8.908, 7.263], [3.545, 6.363, 1.933], [6.334, 7.37, 0.665], [2.098, 0.582, 9.304], [1.566, 5.717, 3.9], [3.508, 3.048, 5.271], [5.877, 2.946, 6.463], [4.646, 8.01, 3.694], [1.602, 1.19, 6.759], [3.64, 9.527, 7.461], [0.516, 2.808, 4.28], [9.089, 0.167, 0.244], [9.726, 4.87, 5.725], [8.709, 6.852, 1.298], [6.009, 0.207, 9.924], [3.024, 3.763, 2.371], [7.229, 4.11, 1.171], [9.259, 5.119, 3.263], [3.964, 4.547, 0.009], [7.95, 0.166, 7.66], [4.259, 5.666, 4.387], [1.284, 6.435, 7.825], [1.891, 8.158, 2.71], [9.681, 7.365, 4.858], [3.928, 4.617, 7.353], [0.851, 8.188, 9.804], [7.444, 8.722, 2.84], [5.81, 0.108, 5.017], [6.153, 7.041, 5.661], [4.232, 6.767, 8.542], [9.536, 2.839, 1.356], [3.763, 2.085, 7.835], [2.534, 0.154, 4.206], [2.706, 7.701, 5.371], [8.889, 6.965, 8.273], [9.101, 2.726, 6.77], [8.011, 2.979, 4.396], [6.665, 1.254, 2.572], [1.224, 0.355, 1.818], [6.243, 4.891, 8.662]], "Si": [[8.433, 3.406, 0.337], [4.684, 5.236, 8.721], [2.974, 5.035, 1.265], [9.339, 3.286, 5.259], [0.026, 5.891, 4.414], [0.316, 7.677, 8.295], [5.513, 6.74, 4.244], [2.741, 0.772, 7.828], [2.446, 9.709, 2.651], [4.308, 3.135, 6.726], [7.337, 7.373, 1.959]]}}, "run_times": ["a learned potential's quench at 7 K/ps in LAMMPS, 4 melts to a run, 4 runs (399 to 404 atoms): 2,937 to 3,456 s each on 4 vCPUs (AMD EPYC).", "a learned potential's quench of 6 small cells in LAMMPS (82 atoms): 205 s on 4 vCPUs (AMD EPYC).", "r²SCAN relaxation, 6 runs (77 to 82 atoms): 44 to 59 s each on 16 vCPUs (Intel Xeon).", "r²SCAN single point, 6 runs (77 to 82 atoms): 8 to 14 s each on 16 vCPUs (Intel Xeon).", "HSE06 single point, 6 runs (77 to 82 atoms): 23 to 39 s each on 16 vCPUs (Intel Xeon)."]}